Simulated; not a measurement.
{"series": "Wet etching by water, helped by acetic acid, with 3 further water molecules: Si–OSiH₃, with F or CH₃ on the centre", "what_changes": "the number of CH₃ groups on the centre", "about": "These values are gathered from the members' own records, and the series may have further members that aren't given here. A pair of members is compared in the methods that have both. The methods disagree on it if two put it in opposite orders, each by more than any stated margin, and it's otherwise too close to tell if one is within that margin. Signs are counted likewise. A percentage is null where the mean size is within the margin. Agreement between methods doesn't show that they're right.", "quantities": [{"quantity": "the free-energy barrier at 25 °C, in kJ/mol, as the largest rise from the separate reactants, their complex or an intermediate", "methods_and_checks": ["Each cluster is a free molecule, whose name gives the bond that breaks after a dash, or as atoms 1 and 2 of its SMILES, and one step's rate isn't a film's etch rate. The functionals' values are def2-TZVPD single points by PySCF 2.15.1, in SMD water unless another continuum is named, on B3LYP-D4's structures, which a learned potential proposed, and with B3LYP-D4's vibrations. Any CCSD(T) is Psi4 1.11's DLPNO, with MP2's correction to the basis limit and ωB97M-V's solvation. The separate reactants are the cluster alone, and the etchant with its waters, each at 1 mol/L but for water, which is pure. Every method's barrier is along the path whose top is the lowest found by ωB97M-V, though it may start from a minimum beside that path, and every method's highest free energy is on that same path, which needn't be the lowest by the other methods. These calculations missed their check against measurements. ωB97M-V's barriers are 13 kJ/mol (17%) off on average for molecules in water, and order 49 of 53 clearly different pairs rightly, but its differences are about as far off as the measured ones are large. Against films' etch rates it's 27 kJ/mol (30%) off for Si, Ge and their compounds, and 44 (54%) too low for metals' oxides. It orders only 24 of 35 clear pairs of films rightly, and wrongly makes nitride faster than silica in dilute HF, and Ge slower than Si in H₂O₂.", "Water's own path also runs in such a bath, so a barrier above water's doesn't mean that this etchant slows the step."], "members": [{"member": "SiF₃–OSiH₃", "note": "Associative.", "ωB97M-V": 34.4, "PBE0-D3(BJ)": 38.2, "r²SCAN-D4": 29.7, "LC-ωPBE-D3(BJ)": 35.7, "ωB97M-V in C-PCM": 40.3}, {"member": "Si(CH₃)₃–OSiH₃", "note": "Direct.", "ωB97M-V": 107.5, "PBE0-D3(BJ)": 109.5, "r²SCAN-D4": 107.5, "LC-ωPBE-D3(BJ)": 109.4, "ωB97M-V in C-PCM": 115.3}], "agreement": {"margin": 4.0, "all methods": {"on_each_member's_sign": {"agree": 2, "disagree": 0}, "on_each_pair's_order": {"agree": 1, "disagree": 0}}, "PBE0-D3(BJ) against ωB97M-V": {"on_each_member's_sign": {"agree": 2, "disagree": 0}, "on_each_pair's_order": {"agree": 1, "disagree": 0}, "mean_difference": 2.9, "mean_absolute_difference_as_percent_of_the_mean_size": 4.1, "mean_absolute_difference_in_changes_between_members_as_percent_of_their_mean_size": 2.5}, "r²SCAN-D4 against ωB97M-V": {"on_each_member's_sign": {"agree": 2, "disagree": 0}, "on_each_pair's_order": {"agree": 1, "disagree": 0}, "mean_difference": -2.35, "mean_absolute_difference_as_percent_of_the_mean_size": 3.3, "mean_absolute_difference_in_changes_between_members_as_percent_of_their_mean_size": 6.4}, "LC-ωPBE-D3(BJ) against ωB97M-V": {"on_each_member's_sign": {"agree": 2, "disagree": 0}, "on_each_pair's_order": {"agree": 1, "disagree": 0}, "mean_difference": 1.6, "mean_absolute_difference_as_percent_of_the_mean_size": 2.3, "mean_absolute_difference_in_changes_between_members_as_percent_of_their_mean_size": 0.8}, "ωB97M-V in C-PCM against ωB97M-V": {"on_each_member's_sign": {"agree": 2, "disagree": 0}, "on_each_pair's_order": {"agree": 1, "disagree": 0}, "mean_difference": 6.85, "mean_absolute_difference_as_percent_of_the_mean_size": 9.7, "mean_absolute_difference_in_changes_between_members_as_percent_of_their_mean_size": 2.6}}}, {"quantity": "the path's highest free energy above the separate reactants at 25 °C, in kJ/mol", "methods_and_checks": ["Each cluster is a free molecule, whose name gives the bond that breaks after a dash, or as atoms 1 and 2 of its SMILES, and one step's rate isn't a film's etch rate. The functionals' values are def2-TZVPD single points by PySCF 2.15.1, in SMD water unless another continuum is named, on B3LYP-D4's structures, which a learned potential proposed, and with B3LYP-D4's vibrations. Any CCSD(T) is Psi4 1.11's DLPNO, with MP2's correction to the basis limit and ωB97M-V's solvation. The separate reactants are the cluster alone, and the etchant with its waters, each at 1 mol/L but for water, which is pure. Every method's barrier is along the path whose top is the lowest found by ωB97M-V, though it may start from a minimum beside that path, and every method's highest free energy is on that same path, which needn't be the lowest by the other methods. These calculations missed their check against measurements. ωB97M-V's barriers are 13 kJ/mol (17%) off on average for molecules in water, and order 49 of 53 clearly different pairs rightly, but its differences are about as far off as the measured ones are large. Against films' etch rates it's 27 kJ/mol (30%) off for Si, Ge and their compounds, and 44 (54%) too low for metals' oxides. It orders only 24 of 35 clear pairs of films rightly, and wrongly makes nitride faster than silica in dilute HF, and Ge slower than Si in H₂O₂.", "Water's own path also runs in such a bath, so a barrier above water's doesn't mean that this etchant slows the step."], "members": [{"member": "SiF₃–OSiH₃", "ωB97M-V": 34.4, "PBE0-D3(BJ)": 38.2, "r²SCAN-D4": 29.7, "LC-ωPBE-D3(BJ)": 35.7, "ωB97M-V in C-PCM": 40.3}, {"member": "Si(CH₃)₃–OSiH₃", "ωB97M-V": 107.5, "PBE0-D3(BJ)": 109.5, "r²SCAN-D4": 107.5, "LC-ωPBE-D3(BJ)": 109.4, "ωB97M-V in C-PCM": 115.3}], "agreement": {"margin": 4.0, "all methods": {"on_each_member's_sign": {"agree": 2, "disagree": 0}, "on_each_pair's_order": {"agree": 1, "disagree": 0}}, "PBE0-D3(BJ) against ωB97M-V": {"on_each_member's_sign": {"agree": 2, "disagree": 0}, "on_each_pair's_order": {"agree": 1, "disagree": 0}, "mean_difference": 2.9, "mean_absolute_difference_as_percent_of_the_mean_size": 4.1, "mean_absolute_difference_in_changes_between_members_as_percent_of_their_mean_size": 2.5}, "r²SCAN-D4 against ωB97M-V": {"on_each_member's_sign": {"agree": 2, "disagree": 0}, "on_each_pair's_order": {"agree": 1, "disagree": 0}, "mean_difference": -2.35, "mean_absolute_difference_as_percent_of_the_mean_size": 3.3, "mean_absolute_difference_in_changes_between_members_as_percent_of_their_mean_size": 6.4}, "LC-ωPBE-D3(BJ) against ωB97M-V": {"on_each_member's_sign": {"agree": 2, "disagree": 0}, "on_each_pair's_order": {"agree": 1, "disagree": 0}, "mean_difference": 1.6, "mean_absolute_difference_as_percent_of_the_mean_size": 2.3, "mean_absolute_difference_in_changes_between_members_as_percent_of_their_mean_size": 0.8}, "ωB97M-V in C-PCM against ωB97M-V": {"on_each_member's_sign": {"agree": 2, "disagree": 0}, "on_each_pair's_order": {"agree": 1, "disagree": 0}, "mean_difference": 6.85, "mean_absolute_difference_as_percent_of_the_mean_size": 9.7, "mean_absolute_difference_in_changes_between_members_as_percent_of_their_mean_size": 2.6}}}]}